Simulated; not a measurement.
{"formula": "TaNi6Zn", "space_group": "P4/mmm", "property": "Bader charges", "method": {"name": "r²SCAN, with Bader's analysis of the density", "program": "our DFT code", "known_error": "In our tests on over 100 crystals, our DFT code's and VASP's mean charges of an element differed by 0.01 e in the median, and by about 0.3 e at most, in perchlorates, where our DFT code's match a calculation with all the electrons."}, "notes": ["Sites are numbered by element in the order of the structure's list, and are given only where an element's atoms differ by 0.05 e or more.", "A Bader charge is not an oxidation state: in a salt it's usually smaller, and in an alloy it also counts how the atoms share the space.", "Our own script averages the atoms' charges, and gives any maximum of the density on a bond between two like atoms of a non-metal or metalloid to those atoms.", "Electrons between the atoms, as in an electride, count as an atom's unless the density has a maximum there.", "The values leave out spin–orbit coupling."], "caution": "The crystal's structure or ground state is in some doubt; see the notes after the results.", "structure": {"cell": {"a": 3.607, "c": 7.05}, "sites": [["Ta", "1a", 0, 0, 0], ["Ni", "1c", 0.5, 0.5, 0], ["Ni", "1d", 0.5, 0.5, 0.5], ["Ni", "4i", 0, 0.5, 0.2547], ["Zn", "1b", 0, 0, 0.5]], "relaxed_in": "r²SCAN", "starting_structure": "a guess, made by putting other elements into another crystal's structure, and relaxing or resizing it with learned potentials"}, "values": {"mean_charges_e": {"Ta": 1.37, "Ni": -0.28, "Zn": 0.31}, "charges_of_unlike_sites_e": {"Ni1": -0.42, "Ni2": -0.12, "Ni3": -0.29}, "mean_basin_volumes_Å3": {"Ta": 12.2, "Ni": 11.5, "Zn": 10.6}}, "ground_state": {"method": "r²SCAN", "program": "our DFT code", "energy_above_hull_meV_per_atom": 0, "magnetic_order": "ferromagnetic"}, "notes_on_the_results": {"notes": ["The remaining notes are on the crystal's structure and ground state.", "DFT often gives a metal weak moments that the real one lacks, so this one's may not be real."]}, "run_times": {"this_property": ["Our DFT code, r²SCAN single point with Bader charges (8 atoms, 968 k-points, spin-polarised): 95 s on 4 vCPUs (AMD EPYC)."]}}